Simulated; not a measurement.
{"formula": "Hf6Sn2B", "space_group": "P-62m", "property": "Bader charges", "method": {"name": "r²SCAN, with Bader's analysis of the density", "program": "our DFT code", "known_error": "In our tests on over 100 crystals, our DFT code's and VASP's mean charges of an element differed by 0.01 e in the median, and by about 0.3 e at most, in perchlorates, where our DFT code's match a calculation with all the electrons."}, "notes": ["Sites are numbered by element in the order of the structure's list, and are given only where an element's atoms differ by 0.05 e or more.", "A Bader charge is not an oxidation state: in a salt it's usually smaller, and in an alloy it also counts how the atoms share the space.", "Our own script averages the atoms' charges, and gives any maximum of the density on a bond between two like atoms of a non-metal or metalloid to those atoms.", "Electrons between the atoms, as in an electride, count as an atom's unless the density has a maximum there.", "The values leave out spin–orbit coupling."], "values": {"mean_charges_e": {"Hf": 0.93, "Sn": -1.73, "B": -2.11}, "charges_of_unlike_sites_e": {"Hf1": 0.98, "Hf2": 0.88}, "mean_basin_volumes_Å3": {"Hf": 17.6, "B": 16.8, "Sn": 28.3}}, "structure": {"cell": {"a": 7.551, "c": 3.63}, "sites": [["Hf", "3f", 0.3894, 0, 0], ["Hf", "3g", 0.7698, 0, 0.5], ["B", "1a", 0, 0, 0], ["Sn", "2d", "1/3", "2/3", 0.5]], "relaxed_in": "r²SCAN", "starting_structure": "a guess, made by putting other elements into a known structure and scaling its cell"}, "ground_state": {"method": "r²SCAN", "program": "our DFT code", "energy_above_hull_meV_per_atom": 0, "magnetic_order": "none"}, "run_times": {"this_property": ["Our DFT code, r²SCAN single point with Bader charges (9 atoms, 686 k-points): 54 s on 4 vCPUs (AMD EPYC)."]}}